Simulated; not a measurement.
{"series": "Adsorption of ammonia and the primary amines, RNH2, on β-Si₃N₄(0001) with 6.0 NH₂ and 6.0 NH per nm², beyond DFT", "what_changes": "the group R", "about": "These values are gathered from the members' own records, and the series may have further members that aren't given here. A pair of members is compared in the methods that have both. The methods disagree on it if two put it in opposite orders, each by more than any stated margin, and it's otherwise too close to tell if one is within that margin. Signs are counted likewise. A percentage is null where the mean size is within the margin. Agreement between methods doesn't show that they're right.", "quantities": [{"quantity": "adsorption energy, in eV", "methods_and_checks": ["Plane-wave PAW DFT, with one adsorbate in a periodic slab's cell. A learned potential proposed the poses, r²SCAN+rVV10 relaxed the best, and the other functionals took its lowest structure, which they relaxed again on metals and left as it was elsewhere, so another form may be lower in them. Each value is for the lowest structure found in which the adsorbate stays whole, counted from the clean slab and the free adsorbate, and is negative for binding. A member that reacted in every start, or in effect in its lowest structure, is missing. Reactions weren't searched for and no barrier was calculated, so a member with no remark on a lower product may be only metastable too. Members can also differ in their cell, as each one's coverage shows, and unlike surfaces in their slab's thickness and in how fully they're ended. The methods beyond DFT are single points on r²SCAN+rVV10's structures. The RPA takes the whole slab and PBEsol's orbitals, and rSE adds renormalised single excitations. A CCSD(T)-corrected value is RPA+rSE's on the slab, or failing that r²SCAN+rVV10's, plus CCSD(T)'s difference from it on a capped cluster."], "members": [{"member": "NH3", "note": "0.7 per nm²; hydrogen-bonded; in r²SCAN+rVV10 its class is unchecked against measurements; in CCSD(T) its class is unchecked against measurements", "CCSD(T)-corrected": -0.22, "RPA+rSE": -0.26, "RPA": -0.16, "r²SCAN+rVV10": -0.3, "rev-vdW-DF2": -0.24, "RPBE-D3": -0.31, "HSE06-D3": -0.29, "ωB97M-V": -0.27}, {"member": "MeNH2", "note": "0.7 per nm²; hydrogen-bonded; in r²SCAN+rVV10 its class is unchecked against measurements; in CCSD(T) its class is unchecked against measurements", "CCSD(T)-corrected": -0.28, "RPA+rSE": -0.31, "RPA": -0.22, "r²SCAN+rVV10": -0.35, "rev-vdW-DF2": -0.29, "RPBE-D3": -0.36, "HSE06-D3": -0.34, "ωB97M-V": -0.34}, {"member": "aniline", "note": "0.7 per nm²; hydrogen-bonded; in r²SCAN+rVV10 its class is unchecked against measurements; in CCSD(T) its class is unchecked against measurements", "CCSD(T)-corrected": -0.56, "RPA+rSE": -0.6, "RPA": -0.49, "r²SCAN+rVV10": -0.67, "rev-vdW-DF2": -0.58, "RPBE-D3": -0.69, "HSE06-D3": -0.71, "ωB97M-V": -0.67}], "agreement": {"margin": 0.05, "all methods": {"on_each_member's_sign": {"agree": 3, "disagree": 0}, "on_each_pair's_order": {"agree": 2, "disagree": 0, "too_close_to_tell": 1}}, "RPA+rSE against CCSD(T)-corrected": {"on_each_member's_sign": {"agree": 3, "disagree": 0}, "on_each_pair's_order": {"agree": 2, "disagree": 0, "too_close_to_tell": 1}, "mean_difference": -0.0367, "mean_absolute_difference_as_percent_of_the_mean_size": 10.4, "mean_absolute_difference_in_changes_between_members_as_percent_of_their_mean_size": 2.9}, "RPA against CCSD(T)-corrected": {"on_each_member's_sign": {"agree": 3, "disagree": 0}, "on_each_pair's_order": {"agree": 3, "disagree": 0}, "mean_difference": 0.0633, "mean_absolute_difference_as_percent_of_the_mean_size": 17.9, "mean_absolute_difference_in_changes_between_members_as_percent_of_their_mean_size": 2.9}, "r²SCAN+rVV10 against CCSD(T)-corrected": {"on_each_member's_sign": {"agree": 3, "disagree": 0}, "on_each_pair's_order": {"agree": 2, "disagree": 0, "too_close_to_tell": 1}, "mean_difference": -0.0867, "mean_absolute_difference_as_percent_of_the_mean_size": 24.5, "mean_absolute_difference_in_changes_between_members_as_percent_of_their_mean_size": 11.8}, "rev-vdW-DF2 against CCSD(T)-corrected": {"on_each_member's_sign": {"agree": 3, "disagree": 0}, "on_each_pair's_order": {"agree": 2, "disagree": 0, "too_close_to_tell": 1}, "mean_difference": -0.0167, "mean_absolute_difference_as_percent_of_the_mean_size": 4.7, "mean_absolute_difference_in_changes_between_members_as_percent_of_their_mean_size": 2.9}, "RPBE-D3 against CCSD(T)-corrected": {"on_each_member's_sign": {"agree": 3, "disagree": 0}, "on_each_pair's_order": {"agree": 2, "disagree": 0, "too_close_to_tell": 1}, "mean_difference": -0.1, "mean_absolute_difference_as_percent_of_the_mean_size": 28.3, "mean_absolute_difference_in_changes_between_members_as_percent_of_their_mean_size": 14.7}, "HSE06-D3 against CCSD(T)-corrected": {"on_each_member's_sign": {"agree": 3, "disagree": 0}, "on_each_pair's_order": {"agree": 2, "disagree": 0, "too_close_to_tell": 1}, "mean_difference": -0.0933, "mean_absolute_difference_as_percent_of_the_mean_size": 26.4, "mean_absolute_difference_in_changes_between_members_as_percent_of_their_mean_size": 26.5}, "ωB97M-V against CCSD(T)-corrected": {"on_each_member's_sign": {"agree": 3, "disagree": 0}, "on_each_pair's_order": {"agree": 3, "disagree": 0}, "mean_difference": -0.0733, "mean_absolute_difference_as_percent_of_the_mean_size": 20.8, "mean_absolute_difference_in_changes_between_members_as_percent_of_their_mean_size": 17.6}}}]}